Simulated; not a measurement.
{"series": "Covers on the 1.17 nm (001) film of TaAs (TaAs type) whose faces are the two unlike sides of one cut, with the upper ending in Ta", "what_changes": "the element on its upper face, at 8.4 atoms per nm²", "about": "These values are gathered from the members' own records, and the series may have further members that aren't given here. A pair of members is compared in the methods that have both. The methods disagree on it if two put it in opposite orders, each by more than any stated margin, and it's otherwise too close to tell if one is within that margin. Signs are counted likewise. A percentage is null where the mean size is within the margin. Agreement between methods doesn't show that they're right.", "quantities": [{"quantity": "the change in the ballistic conductance along [010], in % of the bare film's", "methods_and_checks": ["Plane-wave DFT in VASP, for perfect, free-standing cuts through the crystal, relaxed in r²SCAN, and scaled to each other method's lattice. The cover has one atom in each repeat of the bare film, or 8.4 per nm². It's perfectly ordered, so it changes the bands but scatters nothing. Its atoms lie 3.4 Å apart, in rows that are 3.4 Å apart and run at 0° to [010] and 90° to [100]. PBEsol+SOC has spin–orbit coupling. Sizes are nominal. The ballistic conductance counts the open channels at 300 K, and isn't a resistivity. It hasn't been checked against measurements."], "members": [{"member": "F", "note": "Of the bare film. A start with moments didn't settle or gave no result, so a lower magnetic state may be missed. Of the bare film. It has moments in r²SCAN, unlike the bulk in these runs. r²SCAN tends to overestimate a metal's moments, so they may be too large or spurious.", "r²SCAN": -21.0, "PBEsol": -37.0, "RPBE": -23.0}, {"member": "H", "note": "Of the bare film. A start with moments didn't settle or gave no result, so a lower magnetic state may be missed. Of the bare film. It has moments in r²SCAN, unlike the bulk in these runs. r²SCAN tends to overestimate a metal's moments, so they may be too large or spurious.", "r²SCAN": 21.0, "PBEsol": -18.0, "RPBE": 7.0}, {"member": "N", "note": "Of the bare film. A start with moments didn't settle or gave no result, so a lower magnetic state may be missed. Of the bare film. It has moments in r²SCAN, unlike the bulk in these runs. r²SCAN tends to overestimate a metal's moments, so they may be too large or spurious.", "r²SCAN": 41.0, "PBEsol": -9.0, "RPBE": 22.0}, {"member": "O", "note": "Of the bare film. A start with moments didn't settle or gave no result, so a lower magnetic state may be missed. Of the bare film. It has moments in r²SCAN, unlike the bulk in these runs. r²SCAN tends to overestimate a metal's moments, so they may be too large or spurious.", "r²SCAN": 27.0, "PBEsol": -13.0, "RPBE": 14.0}], "agreement": {"margin": 3.0, "all methods": {"on_each_member's_sign": {"agree": 1, "disagree": 3}, "on_each_pair's_order": {"agree": 6, "disagree": 0}}, "PBEsol against r²SCAN": {"on_each_member's_sign": {"agree": 1, "disagree": 3}, "on_each_pair's_order": {"agree": 6, "disagree": 0}, "mean_difference": -36.2, "mean_absolute_difference_as_percent_of_the_mean_size": 131.8, "mean_absolute_difference_in_changes_between_members_as_percent_of_their_mean_size": 53.6}, "RPBE against r²SCAN": {"on_each_member's_sign": {"agree": 4, "disagree": 0}, "on_each_pair's_order": {"agree": 6, "disagree": 0}, "mean_difference": -12.0, "mean_absolute_difference_as_percent_of_the_mean_size": 43.6, "mean_absolute_difference_in_changes_between_members_as_percent_of_their_mean_size": 27.1}}}, {"quantity": "the change in the ballistic conductance along [100], in % of the bare film's", "methods_and_checks": ["Plane-wave DFT in VASP, for perfect, free-standing cuts through the crystal, relaxed in r²SCAN, and scaled to each other method's lattice. The cover has one atom in each repeat of the bare film, or 8.4 per nm². It's perfectly ordered, so it changes the bands but scatters nothing. Its atoms lie 3.4 Å apart, in rows that are 3.4 Å apart and run at 0° to [010] and 90° to [100]. PBEsol+SOC has spin–orbit coupling. Sizes are nominal. The ballistic conductance counts the open channels at 300 K, and isn't a resistivity. It hasn't been checked against measurements."], "members": [{"member": "F", "note": "Of the bare film. A start with moments didn't settle or gave no result, so a lower magnetic state may be missed. Of the bare film. It has moments in r²SCAN, unlike the bulk in these runs. r²SCAN tends to overestimate a metal's moments, so they may be too large or spurious.", "r²SCAN": 46.0, "PBEsol": -10.0, "RPBE": 15.0}, {"member": "H", "note": "Of the bare film. A start with moments didn't settle or gave no result, so a lower magnetic state may be missed. Of the bare film. It has moments in r²SCAN, unlike the bulk in these runs. r²SCAN tends to overestimate a metal's moments, so they may be too large or spurious.", "r²SCAN": 64.0, "PBEsol": 2.0, "RPBE": 30.0}, {"member": "N", "note": "Of the bare film. A start with moments didn't settle or gave no result, so a lower magnetic state may be missed. Of the bare film. It has moments in r²SCAN, unlike the bulk in these runs. r²SCAN tends to overestimate a metal's moments, so they may be too large or spurious.", "r²SCAN": 36.0, "PBEsol": -12.0, "RPBE": 8.0}, {"member": "O", "note": "Of the bare film. A start with moments didn't settle or gave no result, so a lower magnetic state may be missed. Of the bare film. It has moments in r²SCAN, unlike the bulk in these runs. r²SCAN tends to overestimate a metal's moments, so they may be too large or spurious.", "r²SCAN": 12.0, "PBEsol": -31.0, "RPBE": -12.0}], "agreement": {"margin": 3.0, "all methods": {"on_each_member's_sign": {"agree": 0, "disagree": 3, "too_close_to_tell": 1}, "on_each_pair's_order": {"agree": 5, "disagree": 0, "too_close_to_tell": 1}}, "PBEsol against r²SCAN": {"on_each_member's_sign": {"agree": 0, "disagree": 3, "too_close_to_tell": 1}, "on_each_pair's_order": {"agree": 5, "disagree": 0, "too_close_to_tell": 1}, "mean_difference": -52.2, "mean_absolute_difference_as_percent_of_the_mean_size": 132.3, "mean_absolute_difference_in_changes_between_members_as_percent_of_their_mean_size": 39.2}, "RPBE against r²SCAN": {"on_each_member's_sign": {"agree": 3, "disagree": 1}, "on_each_pair's_order": {"agree": 6, "disagree": 0}, "mean_difference": -29.2, "mean_absolute_difference_as_percent_of_the_mean_size": 74.1, "mean_absolute_difference_in_changes_between_members_as_percent_of_their_mean_size": 19.9}}}]}